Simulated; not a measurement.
{"subject": "a clean grain boundary", "material": "MoSi2 (C11b)", "boundary": "Σ13 (510)[001] symmetric tilt boundary", "method": "Plane-wave PAW DFT in our DFT code, at 0 K, without vibrations or spin–orbit coupling. The cell is a periodic bicrystal of 114 atoms, with two equivalent boundaries about 12 Å apart. r²SCAN relaxed its atoms (to 0.01 eV/Å, from a shaken start in place of the program's test for saddles) and its third vector, with the other two held at r²SCAN's bulk lattice. The boundary's energy is the bicrystal's excess over the perfect crystal, on the same k-points in the plane. The work of separation is the energy to part one boundary into two faces in the same repeat, so it has no plastic work and no larger reconstruction. The faces are as the cut leaves them, and may keep part of the boundary. r²SCAN relaxed the faces on a coarser mesh, and their energy is on the bicrystal's. The values in PBEsol and RPBE are single points on r²SCAN's structures, scaled evenly to each method's own bulk volume. The bicrystal's mesh has 54 k-points, a Gaussian smearing of 0.15 eV is extrapolated to none, and the smooth cutoff's middle is 450 eV in r²SCAN, 450 eV in PBEsol and 450 eV in RPBE. The search for lower electronic states was on for these energies.", "search": "Potentials only proposed the structures. 1,620 trials, many with annealing, varied the grains' slide and the boundary's number of atoms, in repeats of up to 2 coincidence cells, at the crystal's own composition. Most ran on the learned potential NEP89, and the learned potential PET-MAD ranked the best. The first two searches, which were independent, ended on the same energy. r²SCAN relaxed 4 candidates, and this is the lowest that ended soundly, or the simplest within 0.003 J/m² plus 0.7% of it. The cut is the weakest that the potential found among 115 flat and wavy ones, with the two weakest compared in r²SCAN.", "lab_check": "Our energies of conducting compounds' boundaries have no lab check, as we found no usable measurement.", "our_tests": "These are of samples from all our crystals. Of 62 boundaries searched again, about three times as long and from other seeds, 4 fell by 3 to 5% in energy and no other by over 1%. In 30, grains 1.7 times as thick changed the energy by 1.3% on average (at most 6.5%), and the excess volume by 0.03 Å (10% of its mean). Relaxing 13 again, with no symmetry and the program's own tolerances and test for saddles, left 12 within 0.5%, while one grain of the other transformed. On six, VASP's r²SCAN was within 3% of our DFT code's in the work of separation, and in the energy within 4%, or 0.003 J/m² for a twin of 0.02.", "doubts": ["Its work of separation is an upper bound, as a larger repeat or a further search may find a weaker cut."], "geometry": {"relation": "The upper grain is the lower one turned by 180° about the boundary's normal.", "disorientation_deg": 22.6, "lower_grain's_directions": {"x": "[001]", "y": "[1-50]"}, "r²SCAN_lattice_constants_A": [3.202, 3.202, 7.818], "in_series": ["symmetric tilt about [001], at 22.6° (the tilt angle, which is 0° on (100))"]}, "boundary_energy_J_m2": {"r²SCAN": 1.698, "PBEsol": 1.647, "RPBE": 1.497}, "work_of_separation_J_m2": {"r²SCAN": 3.92, "PBEsol": 4.35, "RPBE": 3.4}, "agreement": "The methods agree on the sign of the boundary's energy, and span 12% of r²SCAN's value. The methods agree on the sign of the work of separation, and span 24% of r²SCAN's value.", "r²SCAN_form": {"about": "A bond joins unlike atoms within 3.28 Å, so any between like atoms go uncounted. An atom is disturbed if its nearest shells, of twelve or more atoms, lie, as a root mean square, over a tenth of the shortest bond from their places in either grain. A hole's radius is the distance from its middle to the nearest nucleus. Counts are for one boundary.", "excess_volume_A3_per_A2": 0.2, "repeat_in_coincidence_cells": 1, "repeat's_area_A2": 63.8, "the_boundary's_plane_is": "a glide plane", "disturbed_atoms_per_nm2": 47.0, "net_bonds_missing_per_nm2": 6.3, "bonds_cut_in_separation_per_nm2": 25.1, "shortest_distances_A": {"bicrystal": {"Mo–Mo": 3.02, "Mo–Si": 2.43, "Si–Si": 2.45}, "bulk": {"Mo–Mo": 3.2, "Mo–Si": 2.6, "Si–Si": 2.58}}, "roomiest_hole's_radius_A": {"bicrystal": 1.98, "bulk": 1.73}}, "r²SCAN_sites": {"about": "The 12 most disturbed of the boundary's unlike sites, and then the bulk's.", "columns": ["element", "height_over_the_boundary_A", "in_each_repeat", "bonds", "shortest_bond_A", "mean_bond_A", "voronoi_volume_A3", "bader_charge_e"], "rows": [["Si", 0.13, 2, 5, 2.44, 2.61, 13.8, -0.03], ["Mo", 0.14, 2, 9, 2.43, 2.59, 13.6, 0.08], ["Si", 0.15, 2, 4, 2.52, 2.57, 13.9, -0.14], ["Si", 1.06, 2, 5, 2.55, 2.64, 13.4, -0.13], ["Mo", 0.99, 2, 10, 2.48, 2.63, 13.7, 0.21], ["Si", 1.04, 2, 5, 2.52, 2.59, 13.4, -0.05], ["Si", 2.45, 2, 5, 2.43, 2.58, 13.5, -0.02], ["Si", 2.44, 2, 4, 2.54, 2.6, 13.5, -0.06], ["Mo", 2.44, 2, 9, 2.44, 2.56, 13.2, 0.11], ["Si", 1.61, 2, 5, 2.6, 2.67, 14.7, -0.13], ["Mo", 1.56, 2, 10, 2.61, 2.7, 14.9, 0.28], ["Si", 1.56, 2, 5, 2.57, 2.73, 14.7, -0.05], ["Mo", "bulk", null, 10, 2.6, 2.61, 13.3, 0.16], ["Si", "bulk", null, 5, 2.6, 2.61, 13.4, -0.08]]}, "r²SCAN_other_forms": [{"repeat_in_coincidence_cells": 1, "boundary_energy_J_m2": 1.977, "excess_volume_A3_per_A2": 0.19}, {"repeat_in_coincidence_cells": 2, "boundary_energy_J_m2": 1.979, "excess_volume_A3_per_A2": 0.32}], "r²SCAN_structure": {"about": "The relaxed bicrystal, in Cartesian Å. One boundary lies at z = 12.13, and the other at about 0.", "cell": [[7.818, 0.0, 0.0], [-3.909, 8.163, 0.0], [0.0, 0.0, 24.257]], "atoms": ["Si 6.24 0.95 0.13", "Mo 0.92 0.88 0.14", "Si 3.49 0.93 0.15", "Mo -0.98 6.78 0.99", "Si 4.22 6.77 1.04", "Si 1.62 6.83 1.06", "Mo -0.95 3.54 1.56", "Si 1.65 3.46 1.56", "Si 4.19 3.55 1.61", "Si 4.27 0.49 2.44", "Mo 6.83 0.46 2.44", "Si 1.61 0.59 2.45", "Si 0.32 5.47 2.86", "Si -2.28 5.48 2.87", "Mo 2.94 5.51 2.93", "Si 5.56 2.37 3.52", "Si 0.31 2.38 3.56", "Mo 2.95 2.39 3.58", "Mo -0.98 7.37 4.17", "Si 4.23 7.36 4.19", "Si 1.64 7.34 4.20", "Mo -0.97 4.25 4.78", "Si 4.23 4.26 4.79", "Si 1.65 4.25 4.80", "Si 4.23 1.10 5.46", "Si 1.64 1.10 5.46", "Mo 6.84 1.10 5.47", "Si 0.31 6.12 6.06", "Mo 2.93 6.12 6.06", "Si -2.27 6.12 6.07", "Mo 2.94 2.99 6.66", "Si 0.31 2.98 6.67", "Si 5.55 2.98 6.67", "Si -3.60 8.00 7.33", "Si 1.63 7.99 7.33", "Mo -0.98 8.00 7.35", "Si 4.22 4.90 7.93", "Si 1.64 4.88 7.94", "Mo -0.97 4.87 7.96", "Mo 6.82 1.69 8.55", "Si 1.64 1.70 8.57", "Si 4.22 1.71 8.61", "Mo 2.92 6.74 9.20", "Si 0.32 6.77 9.26", "Si -2.27 6.78 9.27", "Si 0.34 3.49 9.68", "Mo 2.95 3.62 9.69", "Si 5.50 3.59 9.69", "Si 5.59 0.53 10.52", "Si 0.30 0.62 10.56", "Mo 2.91 0.54 10.57", "Si 4.25 5.41 11.07", "Si 1.65 5.48 11.09", "Mo -0.98 5.46 11.14", "Si 6.28 3.15 11.98", "Mo 1.04 3.21 11.99", "Si 3.54 3.13 12.00", "Si -2.33 7.21 12.26", "Mo 2.99 7.29 12.27", "Si 0.42 7.23 12.28", "Mo 4.89 1.38 13.11", "Si -0.31 1.40 13.17", "Si 2.29 1.33 13.19", "Mo 4.86 4.62 13.69", "Si 2.26 4.70 13.69", "Si -0.28 4.61 13.74", "Si -0.36 7.67 14.57", "Mo -2.92 7.71 14.57", "Si 2.29 7.57 14.57", "Si 3.59 2.70 14.99", "Si 6.18 2.69 15.00", "Mo 0.96 2.66 15.06", "Si -1.65 5.79 15.64", "Si 3.60 5.78 15.68", "Mo 0.96 5.77 15.71", "Mo 4.89 0.79 16.29", "Si -0.32 0.80 16.32", "Si 2.27 0.82 16.33", "Mo 4.88 3.91 16.91", "Si -0.32 3.90 16.92", "Si 2.26 3.91 16.93", "Si -0.32 7.06 17.58", "Si 2.27 7.06 17.59", "Mo -2.93 7.07 17.60", "Si 3.60 2.04 18.19", "Mo 0.98 2.04 18.19", "Si 6.17 2.04 18.19", "Mo 0.97 5.18 18.79", "Si 3.60 5.18 18.80", "Si -1.64 5.18 18.80", "Si 7.51 0.17 19.46", "Si 2.27 0.18 19.46", "Mo 4.89 0.17 19.48", "Si -0.31 3.26 20.06", "Si 2.27 3.28 20.06", "Mo 4.88 3.29 20.09", "Mo -2.91 6.47 20.68", "Si 2.26 6.46 20.70", "Si -0.31 6.45 20.74", "Mo 0.99 1.43 21.33", "Si 3.59 1.40 21.39", "Si 6.18 1.39 21.39", "Si 3.57 4.67 21.81", "Mo 0.96 4.54 21.82", "Si -1.59 4.58 21.82", "Si -1.68 7.63 22.65", "Si 3.61 7.54 22.69", "Mo 1.00 7.62 22.70", "Si -0.34 2.75 23.19", "Si 2.26 2.69 23.21", "Mo 4.89 2.70 23.27", "Si -2.37 5.01 24.10", "Mo 2.87 4.96 24.12", "Si 0.37 5.03 24.13"]}, "run_times": ["search for the boundary's low forms, on the learned potential NEP89 (in LAMMPS) and the learned potential PET-MAD, 2 runs: 1,304 s each on 16 vCPUs (AMD EPYC).", "r²SCAN relaxation of the bulk, in our DFT code (3 atoms): 138 s on 16 vCPUs (AMD EPYC).", "r²SCAN relaxation of one form of the boundary, with single points of it and of the perfect crystal, in our DFT code, 3 runs (114 to 120 atoms): 315 to 329 s each on 16 vCPUs (AMD EPYC).", "r²SCAN relaxation of one form of the boundary, with single points of it and of the perfect crystal, in our DFT code (234 atoms): 1,190 s on 32 vCPUs (Intel Xeon).", "r²SCAN single points of the bicrystal and the perfect crystal, in our DFT code, 3 runs (114 to 234 atoms): 291 to 2,285 s each on 32 vCPUs (AMD EPYC).", "search for the weakest cut, on the learned potential PET-MAD (114 atoms): 199 s on 16 vCPUs (AMD EPYC).", "r²SCAN relaxation and single point of the cleaved cell, in our DFT code, 2 runs (114 atoms): 487 to 1,231 s each on 32 vCPUs (AMD EPYC).", "PBEsol relaxation of the bulk, in our DFT code (3 atoms): 99 s on 16 vCPUs (AMD EPYC).", "PBEsol single points of the bicrystal and the perfect crystal, in our DFT code (114 atoms): 267 s on 16 vCPUs (AMD EPYC).", "PBEsol single point of the cleaved cell, in our DFT code (114 atoms): 181 s on 32 vCPUs (AMD EPYC).", "RPBE relaxation of the bulk, in our DFT code (3 atoms): 151 s on 16 vCPUs (AMD EPYC).", "RPBE single points of the bicrystal and the perfect crystal, in our DFT code (114 atoms): 269 s on 16 vCPUs (AMD EPYC).", "RPBE single point of the cleaved cell, in our DFT code (114 atoms): 229 s on 32 vCPUs (Intel Xeon)."]}